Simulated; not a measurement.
{"property": "nucleation of a metal on a surface: a small cluster", "metal": "Mo", "atoms": 2, "substrate": "4H-SiC(0001), with one H on each top Si atom", "series": ["Mo clusters on 4H-SiC(0001), with one H on each top Si atom, by the number of atoms", "Clusters of 2 atoms on 4H-SiC(0001), with one H on each top Si atom, by the metal", "Clusters of 2 Mo atoms, by the substrate"], "slab": "The slab was cut from the bulk crystal, with 4 bilayers and an H-capped back. The lowest bilayer and its H are held. Its cell has 120 atoms. It ends on a hexagonally stacked bilayer, which is one of this polytype's two sorts of terrace.", "method": "Plane-wave PAW DFT, with a dipole correction, a 2×2 k-mesh and 0.03 eV of Gaussian smearing, from which the energies are extrapolated to none. r²SCAN+rVV10 (cutoff 510 eV) chose the structures. PBEsol (510 eV) and rev-vdW-DF2 (510 eV) relaxed those again wherever they give a value, with no wider search. All are on r²SCAN+rVV10's lattice. HSE06+D3(BJ) (510 eV) gives single points on r²SCAN+rVV10's structures. In the DFT code each final energy had a search for lower electronic states with collinear spins, which doesn't try every magnetic order. There is no spin–orbit, zero-point or thermal term, and no vibrations were calculated. The free atom is in each method's lowest state, which needn't be the real atom's.", "search": "The learned potentials PET-MAD-S v1.6.0 and PET-OMat-S v1.0.0 (with D3) and a third one relaxed 430 random, grown and altered starts, and any that split or came within 4.3 Å of its periodic image was dropped. r²SCAN+rVV10 at 450 eV on a 1×1 k-mesh shifted off Γ began to relax 8 of their low structures, and went on with 2, of which 1 had the full settings. A potential also chose some of the relaxations' steps, but every structure here ends on DFT's own forces (at most 0.06 eV/Å, or 0.08 in the other relaxed methods). In PBEsol the lone adatom is a lower one, at another site or spin than the one that is printed, from a separate search for its diffusion in the same cell. The clusters had no such search, so that is left out of the agreement on the binding's sign.", "definitions": "On the learned potentials most of this metal's clusters break bonds of this surface, so flat and heaped ones aren't compared. The energies are of the lowest structure that was met by relaxing clusters onto the surface, and include any reaction, so the binding against free atoms is only a lower bound. A positive binding is a gain.", "known_errors": "This method missed our own marks against measurements. In r²SCAN+rVV10, dimers' binding on metals had a median error of 47% (0.09 eV; always guessing the measured median gives 34%), too strong in 6 of 14, with the right sign in 10 of 11 changes over 0.1 eV. Lone atoms' binding, nearly all on metals, had a median error of 26% (0.53 eV; always guessing the measured median gives 15%), too strong in 21 of 26, with the right sign in 48 of 62 changes over 0.1 eV. Whether the flat cluster of six is the lower gave the observed wetting in 50 of 59 pairs, and wrongly said 'wets' in 9 and 'does not wet' in 0, while guessing that metals alone are wetted gets 50. No nitride, silica or passivated face was among these. A search of twice the effort from another seed, on 5 random pairs of this sort, ended over 0.1 eV lower for 3 of 10 structures and as much higher for 1 (by at most 0.6 eV, or 4% of that one's binding against free atoms).", "doubts": ["Some of these results are doubtful; see the notes after them."], "energies_eV": {"binding per atom, against lone adatoms": {"r²SCAN+rVV10": 1.35, "PBEsol": 1.03, "rev-vdW-DF2": 1.41, "HSE06+D3(BJ)": 1.22}, "energy per atom over the bulk metal": {"r²SCAN+rVV10": 3.34, "PBEsol": 3.31, "rev-vdW-DF2": 3.27}, "binding per atom, against free atoms": {"r²SCAN+rVV10": 2.64, "PBEsol": 3.81, "rev-vdW-DF2": 3.49, "HSE06+D3(BJ)": 2.73}}, "agreement_on_the_sign": {"binding per atom, against lone adatoms": "all 3 methods agree"}, "structures_in_r²SCAN+rVV10": {"surface_cell_ang": [[10.65, 0.0], [-5.33, 9.22]], "lowest": {"shape": "a line", "distances_between_neighbours_ang": [2.1], "each_atom's_nearest_in_the_slab_ang": ["H 1.74, Si 2.50", "H 1.73, Si 2.51"], "heights_over_the_clean_slab's_highest_atom_but_H_ang": [2.35, 2.34], "slab_bonds_parted": {"H–Si": 2}, "largest_move_of_a_slab_atom_but_H_ang": 0.09, "bader_charge_e": 1.25, "atoms'_Hirshfeld_moments_muB": [-1.0, 1.0], "moment_of_the_cell_muB": 0.0, "highest_filled_and_lowest_empty_level_on_the_mesh_from_the_vacuum_eV": [-5.46, -3.48], "binding_within_the_cluster_lifted_off_and_frozen_eV": 2.51, "binding_of_that_frozen_cluster_to_the_slab_eV": 2.78, "distance_to_its_periodic_image_ang": 8.6, "atoms_from_its_middle_ang": ["Mo 0.75 -0.74 0.00", "Mo -0.75 0.74 0.00"], "nearest_slab_atoms_ang": ["H 0.06 1.60 1.25", "H -0.30 -1.42 1.21", "H 2.55 0.04 -0.85", "H -2.63 0.13 -0.86", "Si -0.04 -1.42 -2.27", "Si -0.07 1.61 -2.26", "H 2.59 -2.92 -0.86", "C -0.94 0.08 -3.02", "Si 2.59 0.09 -2.40", "Si -2.69 0.10 -2.41", "H -2.70 3.15 -0.85", "C 1.73 -1.45 -3.00"]}}, "states_in_HSE06+D3(BJ)": {"lowest": {"moment_of_the_cell_muB": 0.0, "highest_filled_and_lowest_empty_level_on_the_mesh_from_the_vacuum_eV": [-5.94, -3.1]}, "clean slab": {"band_edges_from_the_vacuum_on_a_3x3_mesh_through_Gamma_eV": [-6.5, -3.08]}}, "lone_adatom": {"binding_against_the_free_atom_eV": {"r²SCAN+rVV10": 1.29, "PBEsol": 2.78, "rev-vdW-DF2": 2.08, "HSE06+D3(BJ)": 1.51}, "in_r²SCAN+rVV10": {"each_atom's_nearest_in_the_slab_ang": ["H 1.73, H 1.78, H 1.78, Si 2.43, C 2.49, Si 2.54, Si 2.54"], "heights_over_the_clean_slab's_highest_atom_but_H_ang": [1.77], "slab_bonds_parted": {"H–Si": 1}, "largest_move_of_a_slab_atom_but_H_ang": 0.1, "bader_charge_e": 0.72, "atoms'_Hirshfeld_moments_muB": [0.0], "moment_of_the_cell_muB": 0.0, "highest_filled_and_lowest_empty_level_on_the_mesh_from_the_vacuum_eV": [-5.44, -3.79]}}, "free_atom's_unpaired_electrons": {"r²SCAN+rVV10": 6.0, "PBEsol": 6.0, "rev-vdW-DF2": 6.0, "HSE06+D3(BJ)": 6.0}, "bulk_metal_cohesive_energy_eV": {"r²SCAN+rVV10": 5.99, "PBEsol": 7.12, "rev-vdW-DF2": 6.76}, "clean_slab_in_r²SCAN+rVV10": {"band_edges_from_the_vacuum_on_a_3x3_mesh_through_Gamma_eV": [-6.13, -3.29]}, "notes_on_the_results": {"doubts": ["On the learned potentials, bonds of the slab parted under 97% of the clusters of four that were let down on it. Such structures are many, so a lower one may well have been missed, for the lone adatom too.", "The program questioned the state or energy of the lone adatom in HSE06+D3(BJ) (dispersion_reference_change)."]}, "run_times": ["relaxations with a learned potential, and not DFT, 3 runs (121 to 122 atoms): 5 to 12 s each on one shared H100.", "search for a cluster's structures on the learned potential PET-MAD-S v1.6.0, 2 runs (121 to 122 atoms): 532 to 1,119 s each on 8 vCPUs (AMD EPYC).", "search for a cluster's structures on the learned potential PET-OMat-S v1.0.0, 2 runs (121 to 122 atoms): 497 to 1,053 s each on 8 vCPUs (AMD EPYC).", "r²SCAN+rVV10 points of a first look at a cluster, in the DFT code, 7 runs (121 to 122 atoms): 99 to 399 s each on 8 vCPUs (AMD EPYC, Intel Xeon).", "r²SCAN+rVV10 points of a first look at a cluster (first steps chosen on PET-MAD-S v1.6.0, corrected to them), in the DFT code, 3 runs (121 to 122 atoms): 122 to 222 s each on 8 vCPUs (AMD EPYC, Intel Xeon).", "r²SCAN+rVV10 points of a first look at a cluster (first steps chosen on PET-OMat-S v1.0.0, corrected to them), in the DFT code, 6 runs (121 to 122 atoms): 99 to 412 s each on 8 vCPUs (AMD EPYC, Intel Xeon).", "r²SCAN+rVV10 points that relax a cluster (first steps chosen on PET-MAD-S v1.6.0, corrected to them), in the DFT code, 2 runs (121 to 122 atoms): 144 to 213 s each on 8 vCPUs (Intel Xeon).", "r²SCAN+rVV10 points that relax a cluster (first steps chosen on PET-OMat-S v1.0.0, corrected to them), in the DFT code, 2 runs (121 to 122 atoms): 94 to 190 s each on 8 vCPUs (AMD EPYC, Intel Xeon).", "r²SCAN+rVV10 points that relax a cluster, with the search for lower states (first steps chosen on PET-MAD-S v1.6.0, corrected to them), in the DFT code, 2 runs (121 to 122 atoms): 254 to 416 s each on 16 vCPUs (AMD EPYC, Intel Xeon).", "PBEsol points that relax a cluster, with the search for lower states (first steps chosen on PET-MAD-S v1.6.0, corrected to them), in the DFT code, 2 runs (121 to 122 atoms): 215 to 407 s each on 16 vCPUs (AMD EPYC, Intel Xeon).", "rev-vdW-DF2 points that relax a cluster, with the search for lower states (first steps chosen on PET-MAD-S v1.6.0, corrected to them), in the DFT code, 2 runs (121 to 122 atoms): 163 to 192 s each on 16 vCPUs (AMD EPYC, Intel Xeon).", "HSE06+D3(BJ) single point of a cluster on its slab, with the search for lower states, in the DFT code, 2 runs (121 to 122 atoms): 36 to 49 s each on one H200.", "r²SCAN+rVV10 single points of a cluster lifted off its slab, with the search for lower states, in the DFT code (2 atoms): 83 s on 8 vCPUs (AMD EPYC).", "r²SCAN+rVV10 relaxation of a clean slab (120 atoms): 79 s on 16 vCPUs (AMD EPYC).", "test of whether clusters break a slab's bonds, on the learned potential PET-MAD-S v1.6.0 (124 atoms): 526 s on 4 vCPUs (AMD EPYC).", "test of whether clusters break a slab's bonds, on the learned potential PET-OMat-S v1.0.0 (124 atoms): 372 s on 4 vCPUs (AMD EPYC).", "drawing of a cluster's random starts, 5 runs (121 to 123 atoms): 2 to 3 s each on 4 vCPUs (AMD EPYC).", "r²SCAN+rVV10 points that relax a cluster, with the search for lower states (first steps chosen on PET-OMat-S v1.0.0, corrected to them), in the DFT code (121 atoms): 252 s on 16 vCPUs (Intel Xeon).", "PBEsol relaxation of a clean slab, 2 runs (120 atoms): 12 to 90 s each on 16 vCPUs (AMD EPYC).", "rev-vdW-DF2 relaxation of a clean slab, 2 runs (120 atoms): 23 to 136 s each on 16 vCPUs (AMD EPYC).", "r²SCAN+rVV10 single point of a clean slab, with the search for lower states, in the DFT code (120 atoms): 78 s on 16 vCPUs (AMD EPYC).", "r²SCAN+rVV10 states of a free atom in the DFT code (1 atoms): 32 s on 8 vCPUs (AMD EPYC).", "r²SCAN+rVV10 relaxation of a bulk metal in the DFT code (1 atoms): 11 s on 8 vCPUs (AMD EPYC).", "r²SCAN+rVV10 single point of a clean slab, for its band edges, in the DFT code (120 atoms): 10 s on one H200.", "PBEsol single point of a clean slab, with the search for lower states, in the DFT code (120 atoms): 57 s on 16 vCPUs (AMD EPYC).", "PBEsol states of a free atom in the DFT code (1 atoms): 13 s on 8 vCPUs (AMD EPYC).", "PBEsol relaxation of a bulk metal in the DFT code (1 atoms): 8 s on 8 vCPUs (AMD EPYC).", "rev-vdW-DF2 single point of a clean slab, with the search for lower states, in the DFT code (120 atoms): 67 s on 16 vCPUs (AMD EPYC).", "rev-vdW-DF2 states of a free atom in the DFT code (1 atoms): 24 s on 8 vCPUs (AMD EPYC).", "rev-vdW-DF2 relaxation of a bulk metal in the DFT code (1 atoms): 8 s on 8 vCPUs (AMD EPYC).", "HSE06+D3(BJ) single point of a clean slab, with the search for lower states, in the DFT code (120 atoms): 38 s on one H200.", "HSE06+D3(BJ) states of a free atom in the DFT code (1 atoms): 25 s on 8 vCPUs (AMD EPYC).", "HSE06+D3(BJ) single point of a clean slab, for its band edges, in the DFT code (120 atoms): 13 s on one H200."]}